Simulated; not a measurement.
{"series": "Selective deposition: CoCp₂ [bis(cyclopentadienyl)cobalt] on a layer of SiMe₃(NMe₂) [(dimethylamino)trimethylsilane] on each surface", "what_changes": "the surface", "about": "These values are gathered from the members' own records, and the series may have further members that aren't given here. A pair of members is compared in the methods that have both. The methods disagree on it if two put it in opposite orders, each by more than any stated margin, and it's otherwise too close to tell if one is within that margin. Signs are counted likewise. A percentage is null where the mean size is within the margin. Agreement between methods doesn't show that they're right.", "quantities": [{"quantity": "the whole precursor's adsorption energy on the full layer, in eV", "methods_and_checks": ["Plane-wave PAW DFT on slabs in the DFT code. Learned potentials proposed the structures, r²SCAN+rVV10 converged them, and any other method is a single point on those. Energies have no zero-point terms. Each member has the fastest of its searched reactions, by transition-state theory at 250 °C and 10 Pa, so the sort can change along the series. A product can fall back until its by-product leaves, or until a further step uses it up, which is assumed to take a second. An H atom that splits off an arriving molecule on a metal is assumed not to return. The layer is one packing in a small periodic cell, on an ideal slab, and a missing molecule repeats in every cell. A real layer has a range of gaps, and boundaries and dirt, and can spread aside to make room. A co-reactant can also change it, as by hydrolysing a silane's remaining ligands. So these numbers don't say whether a real film grows. No barrier in a layer has been checked against a measurement. Forty cases on layers were searched again, from another seed and with twice the effort. In r²SCAN+rVV10, 76 bound states moved by 0.06 eV on average (5% of the binding), and three were lower by 0.2 to 0.9 eV. 126 reactions' tops moved by 0.15 eV (13% of their mean distance from the gas's level): 12 were lower by 0.2 to 1.3 eV, and 14 higher by 0.2 to 1.0. So the fastest rate at 250 °C moved over a hundredfold on 17 of 75 faces. Both searches share their potentials and their rules for sites, and can miss the same path. These are calculated steps on ideal slabs, and no forecast of whether or where a film grows, even where the methods agree. A rule that we built on such steps called 22 of 50 published cases of selective deposition rightly (44%), where always saying “no selectivity” gets 25."], "members": [{"member": "amorphous SiO₂ with 4.1 OH per nm²", "r²SCAN+rVV10": -0.52, "rev-vdW-DF2": -0.45, "optB88-vdW": -0.71, "HSE06-D3(BJ)": -0.53}, {"member": "bare Co(0001)", "r²SCAN+rVV10": -0.71, "rev-vdW-DF2": -0.64, "optB88-vdW": -0.88}, {"member": "bare Ru(0001)", "r²SCAN+rVV10": -0.63, "rev-vdW-DF2": -0.57, "optB88-vdW": -0.75}, {"member": "methylated amorphous SiO₂ (a model of SiOCH), with 2.8 Si–CH₃ and 1.4 OH per nm²", "r²SCAN+rVV10": -0.59, "rev-vdW-DF2": -0.55, "optB88-vdW": -0.78, "HSE06-D3(BJ)": -0.67}], "agreement": {"margin": 0.1, "all methods": {"on_each_member's_sign": {"agree": 4, "disagree": 0}, "on_each_pair's_order": {"agree": 1, "disagree": 0, "too_close_to_tell": 5}}, "rev-vdW-DF2 against r²SCAN+rVV10": {"on_each_member's_sign": {"agree": 4, "disagree": 0}, "on_each_pair's_order": {"agree": 2, "disagree": 0, "too_close_to_tell": 4}, "mean_difference": 0.06, "mean_absolute_difference_as_percent_of_the_mean_size": 9.8, "mean_absolute_difference_in_changes_between_members_as_percent_of_their_mean_size": 16.4}, "optB88-vdW against r²SCAN+rVV10": {"on_each_member's_sign": {"agree": 4, "disagree": 0}, "on_each_pair's_order": {"agree": 1, "disagree": 0, "too_close_to_tell": 5}, "mean_difference": -0.168, "mean_absolute_difference_as_percent_of_the_mean_size": 27.3, "mean_absolute_difference_in_changes_between_members_as_percent_of_their_mean_size": 37.7}, "HSE06-D3(BJ) against r²SCAN+rVV10": {"on_each_member's_sign": {"agree": 2, "disagree": 0}, "on_each_pair's_order": {"agree": 0, "disagree": 0, "too_close_to_tell": 1}, "mean_difference": -0.045, "mean_absolute_difference_as_percent_of_the_mean_size": 8.1, "mean_absolute_difference_in_changes_between_members_as_percent_of_their_mean_size": null}}}, {"quantity": "the energy of the fastest reaction's top on the full layer, from the reactants, in eV", "methods_and_checks": ["Plane-wave PAW DFT on slabs in the DFT code. Learned potentials proposed the structures, r²SCAN+rVV10 converged them, and any other method is a single point on those. Energies have no zero-point terms. Each member has the fastest of its searched reactions, by transition-state theory at 250 °C and 10 Pa, so the sort can change along the series. A product can fall back until its by-product leaves, or until a further step uses it up, which is assumed to take a second. An H atom that splits off an arriving molecule on a metal is assumed not to return. The layer is one packing in a small periodic cell, on an ideal slab, and a missing molecule repeats in every cell. A real layer has a range of gaps, and boundaries and dirt, and can spread aside to make room. A co-reactant can also change it, as by hydrolysing a silane's remaining ligands. So these numbers don't say whether a real film grows. No barrier in a layer has been checked against a measurement. Forty cases on layers were searched again, from another seed and with twice the effort. In r²SCAN+rVV10, 76 bound states moved by 0.06 eV on average (5% of the binding), and three were lower by 0.2 to 0.9 eV. 126 reactions' tops moved by 0.15 eV (13% of their mean distance from the gas's level): 12 were lower by 0.2 to 1.3 eV, and 14 higher by 0.2 to 1.0. So the fastest rate at 250 °C moved over a hundredfold on 17 of 75 faces. Both searches share their potentials and their rules for sites, and can miss the same path. These are calculated steps on ideal slabs, and no forecast of whether or where a film grows, even where the methods agree. A rule that we built on such steps called 22 of 50 published cases of selective deposition rightly (44%), where always saying “no selectivity” gets 25."], "members": [{"member": "amorphous SiO₂ with 4.1 OH per nm²", "note": "O–H* + CoCp₂ → O–Co(C₅H₅)* + CpH. Its top is a constrained structure, and no saddle.", "r²SCAN+rVV10": 2.42, "rev-vdW-DF2": 2.55, "optB88-vdW": 2.16, "HSE06-D3(BJ)": 2.84}, {"member": "bare Co(0001)", "note": "CoCp₂ → C₁₀H₉Co* + H*, by C–H scission. Somewhere on its path inhibitors have moved across the face, with no barrier calculated for that.", "r²SCAN+rVV10": -0.06, "rev-vdW-DF2": -0.26, "optB88-vdW": -0.44}, {"member": "bare Ru(0001)", "note": "CoCp₂ → C₁₀H₉Co* + H*, by C–H scission. Somewhere on its path inhibitors have moved across the face, with no barrier calculated for that.", "r²SCAN+rVV10": -0.03, "rev-vdW-DF2": 0.06, "optB88-vdW": -0.13}, {"member": "methylated amorphous SiO₂ (a model of SiOCH), with 2.8 Si–CH₃ and 1.4 OH per nm²", "note": "O–H* + CoCp₂ → O–Co(C₅H₅)* + CpH.", "r²SCAN+rVV10": 1.05, "rev-vdW-DF2": 1.16, "optB88-vdW": 0.79, "HSE06-D3(BJ)": 1.05}], "agreement": {"margin": 0.1, "all methods": {"on_each_member's_sign": {"agree": 2, "disagree": 0, "too_close_to_tell": 2}, "on_each_pair's_order": {"agree": 5, "disagree": 0, "too_close_to_tell": 1}}, "rev-vdW-DF2 against r²SCAN+rVV10": {"on_each_member's_sign": {"agree": 2, "disagree": 0, "too_close_to_tell": 2}, "on_each_pair's_order": {"agree": 5, "disagree": 0, "too_close_to_tell": 1}, "mean_difference": 0.0325, "mean_absolute_difference_as_percent_of_the_mean_size": 14.9, "mean_absolute_difference_in_changes_between_members_as_percent_of_their_mean_size": 11.9}, "optB88-vdW against r²SCAN+rVV10": {"on_each_member's_sign": {"agree": 2, "disagree": 0, "too_close_to_tell": 2}, "on_each_pair's_order": {"agree": 5, "disagree": 0, "too_close_to_tell": 1}, "mean_difference": -0.25, "mean_absolute_difference_as_percent_of_the_mean_size": 28.1, "mean_absolute_difference_in_changes_between_members_as_percent_of_their_mean_size": 9.9}, "HSE06-D3(BJ) against r²SCAN+rVV10": {"on_each_member's_sign": {"agree": 2, "disagree": 0}, "on_each_pair's_order": {"agree": 1, "disagree": 0}, "mean_difference": 0.21, "mean_absolute_difference_as_percent_of_the_mean_size": 12.1, "mean_absolute_difference_in_changes_between_members_as_percent_of_their_mean_size": 30.7}}}, {"quantity": "the whole precursor's adsorption energy on the layer with one molecule missing, in eV", "methods_and_checks": ["Plane-wave PAW DFT on slabs in the DFT code. Learned potentials proposed the structures, r²SCAN+rVV10 converged them, and any other method is a single point on those. Energies have no zero-point terms. Each member has the fastest of its searched reactions, by transition-state theory at 250 °C and 10 Pa, so the sort can change along the series. A product can fall back until its by-product leaves, or until a further step uses it up, which is assumed to take a second. An H atom that splits off an arriving molecule on a metal is assumed not to return. The layer is one packing in a small periodic cell, on an ideal slab, and a missing molecule repeats in every cell. A real layer has a range of gaps, and boundaries and dirt, and can spread aside to make room. A co-reactant can also change it, as by hydrolysing a silane's remaining ligands. So these numbers don't say whether a real film grows. No barrier in a layer has been checked against a measurement. Forty cases on layers were searched again, from another seed and with twice the effort. In r²SCAN+rVV10, 76 bound states moved by 0.06 eV on average (5% of the binding), and three were lower by 0.2 to 0.9 eV. 126 reactions' tops moved by 0.15 eV (13% of their mean distance from the gas's level): 12 were lower by 0.2 to 1.3 eV, and 14 higher by 0.2 to 1.0. So the fastest rate at 250 °C moved over a hundredfold on 17 of 75 faces. Both searches share their potentials and their rules for sites, and can miss the same path. These are calculated steps on ideal slabs, and no forecast of whether or where a film grows, even where the methods agree. A rule that we built on such steps called 22 of 50 published cases of selective deposition rightly (44%), where always saying “no selectivity” gets 25."], "members": [{"member": "amorphous SiO₂ with 4.1 OH per nm²", "r²SCAN+rVV10": -0.72, "rev-vdW-DF2": -0.68, "optB88-vdW": -0.94, "HSE06-D3(BJ)": -0.77}, {"member": "bare Co(0001)", "r²SCAN+rVV10": -1.14, "rev-vdW-DF2": -1.14, "optB88-vdW": -1.36}, {"member": "bare Ru(0001)", "r²SCAN+rVV10": -1.65, "rev-vdW-DF2": -1.35, "optB88-vdW": -1.36}], "agreement": {"margin": 0.1, "all methods": {"on_each_member's_sign": {"agree": 3, "disagree": 0}, "on_each_pair's_order": {"agree": 2, "disagree": 0, "too_close_to_tell": 1}}, "rev-vdW-DF2 against r²SCAN+rVV10": {"on_each_member's_sign": {"agree": 3, "disagree": 0}, "on_each_pair's_order": {"agree": 3, "disagree": 0}, "mean_difference": 0.113, "mean_absolute_difference_as_percent_of_the_mean_size": 9.7, "mean_absolute_difference_in_changes_between_members_as_percent_of_their_mean_size": 32.3}, "optB88-vdW against r²SCAN+rVV10": {"on_each_member's_sign": {"agree": 3, "disagree": 0}, "on_each_pair's_order": {"agree": 2, "disagree": 0, "too_close_to_tell": 1}, "mean_difference": -0.05, "mean_absolute_difference_as_percent_of_the_mean_size": 20.8, "mean_absolute_difference_in_changes_between_members_as_percent_of_their_mean_size": 54.8}}}, {"quantity": "the energy of the fastest reaction's top on the layer with one molecule missing, from the reactants, in eV", "methods_and_checks": ["Plane-wave PAW DFT on slabs in the DFT code. Learned potentials proposed the structures, r²SCAN+rVV10 converged them, and any other method is a single point on those. Energies have no zero-point terms. Each member has the fastest of its searched reactions, by transition-state theory at 250 °C and 10 Pa, so the sort can change along the series. A product can fall back until its by-product leaves, or until a further step uses it up, which is assumed to take a second. An H atom that splits off an arriving molecule on a metal is assumed not to return. The layer is one packing in a small periodic cell, on an ideal slab, and a missing molecule repeats in every cell. A real layer has a range of gaps, and boundaries and dirt, and can spread aside to make room. A co-reactant can also change it, as by hydrolysing a silane's remaining ligands. So these numbers don't say whether a real film grows. No barrier in a layer has been checked against a measurement. Forty cases on layers were searched again, from another seed and with twice the effort. In r²SCAN+rVV10, 76 bound states moved by 0.06 eV on average (5% of the binding), and three were lower by 0.2 to 0.9 eV. 126 reactions' tops moved by 0.15 eV (13% of their mean distance from the gas's level): 12 were lower by 0.2 to 1.3 eV, and 14 higher by 0.2 to 1.0. So the fastest rate at 250 °C moved over a hundredfold on 17 of 75 faces. Both searches share their potentials and their rules for sites, and can miss the same path. These are calculated steps on ideal slabs, and no forecast of whether or where a film grows, even where the methods agree. A rule that we built on such steps called 22 of 50 published cases of selective deposition rightly (44%), where always saying “no selectivity” gets 25."], "members": [{"member": "amorphous SiO₂ with 4.1 OH per nm²", "note": "O–H* + CoCp₂ → O–Co(C₅H₅)* + CpH.", "r²SCAN+rVV10": 0.81, "rev-vdW-DF2": 0.97, "optB88-vdW": 0.62, "HSE06-D3(BJ)": 0.86}, {"member": "bare Co(0001)", "note": "CoCp₂ → C₁₀H₉Co* + H*, by C–H scission.", "r²SCAN+rVV10": -0.76, "rev-vdW-DF2": -0.85, "optB88-vdW": -0.94}, {"member": "bare Ru(0001)", "note": "CoCp₂ → C₁₀H₉Co* + H*, by C–H scission.", "r²SCAN+rVV10": -1.27, "rev-vdW-DF2": -1.08, "optB88-vdW": -1.07}], "agreement": {"margin": 0.1, "all methods": {"on_each_member's_sign": {"agree": 3, "disagree": 0}, "on_each_pair's_order": {"agree": 3, "disagree": 0}}, "rev-vdW-DF2 against r²SCAN+rVV10": {"on_each_member's_sign": {"agree": 3, "disagree": 0}, "on_each_pair's_order": {"agree": 3, "disagree": 0}, "mean_difference": 0.0867, "mean_absolute_difference_as_percent_of_the_mean_size": 15.5, "mean_absolute_difference_in_changes_between_members_as_percent_of_their_mean_size": 13.5}, "optB88-vdW against r²SCAN+rVV10": {"on_each_member's_sign": {"agree": 3, "disagree": 0}, "on_each_pair's_order": {"agree": 3, "disagree": 0}, "mean_difference": -0.0567, "mean_absolute_difference_as_percent_of_the_mean_size": 20.1, "mean_absolute_difference_in_changes_between_members_as_percent_of_their_mean_size": 18.8}}}]}